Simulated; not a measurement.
{"title": "Br dissolved in Ti₂N, between its sites and at its vacancies", "series": ["Br in conducting nitrides, at vacancies", "Br in conducting nitrides, between the sites", "Light impurities in Ti₂N, at N vacancies", "Light impurities in Ti₂N, at Ti vacancies", "Light impurities in Ti₂N, between the sites"], "method": "Plane-wave PAW DFT in VASP 6.6.1, in a neutral periodic cell of the ideal crystal, of fixed size, with no spin–orbit coupling. The supercells have no spin, though PBEsol tested the guest's main structures for a moment. The learned potentials PET-MAD-S 1.6 and PET-OMat-S 1.0 proposed structures and shaped the optimiser's steps, and give none of the values. r²SCAN relaxed them with quicker settings: a coarse 2×2×2 k-mesh, a smearing of 0.2 eV, a cutoff of 400 eV, and softer PAW datasets, some with fewer semicore shells. Those also gave the guest's force constants, by central differences with the host held still. Its final energies are single points at 500 eV, with the recommended or harder datasets, on a 5×5×5 mesh in the coarse mesh's density (Harris's energy), extrapolated from a smearing of 0.1 eV to none. For those each structure was given any symmetry that it had within 0.1 Å, and stretched to those datasets' lattice, which was relaxed at 800 eV. r²SCAN+rVV10, PBEsol and RPBE gave single points at those structures on the coarse mesh, stretched to each one's own lattice (for r²SCAN+rVV10 only to first order, by the pressure), and take r²SCAN's correction for the mesh and its force constants. Each relaxed its own gases and elements.", "search": "Each potential relaxed the guest from starts all over the crystal and within 2.8 Å of each vacancy, and shook the lowest forms. Forms with a neighbour of another element in the vacancy, and the guest at that neighbour's site, were also sought. r²SCAN screened the unlike low ones by single points, and relaxed the likeliest. A lower form can be missed, and the guest meets no other defect or guest. Twenty random cases were searched again, harder and from another seed but with the same potentials. They gave no lower interstitial, and one trap that was 0.04 eV lower. ", "definitions": "A solution energy is that of putting one guest atom in the crystal, in the lowest form found, and is positive where that costs energy. It's static unless it has the zero-point energies, of the guest and the gas alone. At a vacancy the guest may take the empty site or lie beside it, and the removed atom joins its own pure element (N₂ gas; hexagonal close-packed Ti), so those energies are lower in a crystal that is poor in that element, and the sites are not for one equilibrium. A binding energy is that gained when an interstitial guest meets a vacancy that is already there. A solubility is the guests per host atom in equilibrium with 1 bar of each named gas, for an ideal gas and guests that don't meet. Above about −2 it only says how far the guest's activity must fall for the solution to be dilute, and any compound that the guest forms with the host would cap it. Values at a temperature count the guest's own harmonic vibrations and its equivalent places, but not the host's vibrations, expansion, melting or changes of phase, which can be worth a decade or two. A relaxation volume is the defect's swelling of the crystal at a fixed shape: the rise in the cell's pressure times its volume, over the bulk modulus for an even scaling of the perfect crystal. A free crystal's can differ much where the crystal is anisotropic or its atoms shift under pressure, and a small one even in sign. The strain energy is roughly what the even swelling would release, and hasn't been taken off.", "known_errors": "We found no sound measurement for this sort of guest and host, so these values are unchecked. In tests, a still finer mesh moved solution and binding energies by up to 0.07 eV (6%) in eight cases, harder datasets at 600 eV by up to 0.04 eV (1%) in six, and a self-consistent density moved five solution energies by up to 0.03 eV (1%). Seventeen metals' vacancies were within 3% of a second program's. The fine mesh's own correction can be 0.6 eV (20 to 60%), so the other methods, which borrow it, aren't wholly independent. The cell's size wasn't tested. Relaxation volumes come from the coarse mesh, and were up to 12% off for five interstitials, and probably about 20% for copper's vacancy, though one doubtful test gave 50%.", "host": {"name": "Ti₂N", "structure": "anti-rutile", "space_group": "P4_2/mnm (136)", "r²SCAN lattice constants, Å": [4.943, 4.943, 3.028], "r²SCAN bulk modulus, under a uniform stretch with no relaxation, GPa": 217, "supercell": "96 sites, about 12 Å or more from their images", "formation energy, eV per atom": {"r²SCAN": -1.45, "r²SCAN+rVV10": -1.51, "PBEsol": -1.47, "RPBE": -1.18}, "r²SCAN mean Bader charges, e": {"Ti": 1.01, "N": -2.02}}, "forms": {"as an interstitial": {"solution energy, eV": {"from Br₂ gas": {"static": {"r²SCAN": 3.88, "r²SCAN+rVV10": 3.65, "PBEsol": 3.52, "RPBE": 4.27}, "with zero-point energies": {"r²SCAN": 3.91, "r²SCAN+rVV10": 3.68, "PBEsol": 3.56, "RPBE": 4.31}}, "from HBr, leaving H₂": {"static": {"r²SCAN": 4.42, "r²SCAN+rVV10": 4.18, "PBEsol": 4.05, "RPBE": 4.75}, "with zero-point energies": {"r²SCAN": 4.43, "r²SCAN+rVV10": 4.2, "PBEsol": 4.07, "RPBE": 4.77}}}, "agreement": "r²SCAN, r²SCAN+rVV10, PBEsol and RPBE put the static solution energy from Br₂ gas from 3.52 to 4.27 eV, a spread of 19% of r²SCAN's value.", "log₁₀ of the solubility in this form": {"under Br₂": {"100 °C": {"r²SCAN": -57.6, "r²SCAN+rVV10": -54.8, "PBEsol": -52.8, "RPBE": -62.9}, "400 °C": {"r²SCAN": -34.0, "r²SCAN+rVV10": -32.5, "PBEsol": -31.3, "RPBE": -36.9}, "800 °C": {"r²SCAN": -23.0, "r²SCAN+rVV10": -22.1, "PBEsol": -21.3, "RPBE": -24.9}}, "under HBr and H₂": {"100 °C": {"r²SCAN": -65.3, "r²SCAN+rVV10": -62.4, "PBEsol": -60.3, "RPBE": -69.7}, "400 °C": {"r²SCAN": -38.5, "r²SCAN+rVV10": -36.9, "PBEsol": -35.7, "RPBE": -40.9}, "800 °C": {"r²SCAN": -26.0, "r²SCAN+rVV10": -25.0, "PBEsol": -24.2, "RPBE": -27.5}}}, "r²SCAN's lowest form": {"form": "The guest lies 1.93 Å from the nearest site, which is one of Ti.", "guest's nearest atoms' distances, Å": {"Ti": [2.34, 2.34, 2.34, 2.34, 2.86, 2.86, 2.86, 2.86], "N": [2.7, 2.7, 2.7, 2.7]}, "guest's Bader charge, e": -0.92, "guest's Bader volume, Å³": 18.0, "quanta of the guest's vibrations, meV": [18, 36, 36], "relaxation volume, Å³": 15.1, "strain energy of the fixed cell, eV": 0.13, "atoms around the guest (x y z from it, Å)": "Ti -1.30 1.77 0.82; Ti -1.77 -1.30 -0.82; Ti 1.30 -1.77 0.82; Ti 1.77 1.30 -0.82; N -2.59 -0.02 0.75; N -0.02 2.59 -0.75; N 2.59 0.02 0.75; N 0.02 -2.59 -0.75; Ti 1.00 -1.47 -2.25; Ti -1.00 1.47 -2.25; Ti 1.47 1.00 2.25; Ti -1.47 -1.00 2.25; N 2.50 0.01 -2.26; N -2.50 -0.01 -2.26; N 0.01 -2.50 2.26; N -0.01 2.50 2.26"}, "other low forms": [{"static energy over that form, eV": {"r²SCAN": 0.01, "r²SCAN+rVV10": 0.06, "PBEsol": -0.01, "RPBE": 0.0}, "in r²SCAN": {"form": "The guest is on a site of N, 0.04 Å from its centre. An atom of N (4.0 Å from the guest) lies off the sites, or shares one.", "guest's nearest atoms' distances, Å": {"Ti": [2.29, 2.3, 2.33, 2.35, 2.35, 2.36]}, "guest's Bader charge, e": -1.48, "guest's Bader volume, Å³": 20.3, "quanta of the guest's vibrations, meV": [31, 36, 37], "relaxation volume, Å³": 20.6, "strain energy of the fixed cell, eV": 0.24, "atoms around the guest (x y z from it, Å)": "Ti -1.64 -1.59 0.02; Ti 1.72 1.52 0.03; Ti -1.01 1.15 1.76; Ti -0.91 1.26 -1.75; Ti 1.07 -1.22 -1.70; Ti 1.07 -1.18 1.74; N 0.05 -0.10 -3.07; N 0.03 -0.02 3.11"}}]}, "at the N vacancy": {"lone vacancy's formation energy, eV": {"r²SCAN": 4.51, "r²SCAN+rVV10": 4.68, "PBEsol": 4.7, "RPBE": 3.74}, "solution energy, with the making of the vacancy, eV": {"from Br₂ gas": {"static": {"r²SCAN": 6.53, "r²SCAN+rVV10": 6.52, "PBEsol": 6.26, "RPBE": 6.2}, "with zero-point energies": {"r²SCAN": 6.57, "r²SCAN+rVV10": 6.57, "PBEsol": 6.31, "RPBE": 6.24}}, "from HBr, leaving H₂": {"static": {"r²SCAN": 7.07, "r²SCAN+rVV10": 7.06, "PBEsol": 6.79, "RPBE": 6.67}, "with zero-point energies": {"r²SCAN": 7.09, "r²SCAN+rVV10": 7.08, "PBEsol": 6.82, "RPBE": 6.7}}}, "binding energy, eV": {"static": {"r²SCAN": 1.85, "r²SCAN+rVV10": 1.8, "PBEsol": 1.96, "RPBE": 1.81}, "with zero-point energies": {"r²SCAN": 1.85, "r²SCAN+rVV10": 1.8, "PBEsol": 1.96, "RPBE": 1.81}}, "agreement": "r²SCAN, r²SCAN+rVV10, PBEsol and RPBE put the static binding energy from 1.80 to 1.96 eV, a spread of 9% of r²SCAN's value.", "log₁₀ of the vacancies per host atom that would trap half of the guests": {"100 °C": {"r²SCAN": -24.5, "r²SCAN+rVV10": -24.1, "PBEsol": -25.9, "RPBE": -23.9}, "400 °C": {"r²SCAN": -13.3, "r²SCAN+rVV10": -13.2, "PBEsol": -14.1, "RPBE": -13.0}, "800 °C": {"r²SCAN": -8.1, "r²SCAN+rVV10": -8.0, "PBEsol": -8.6, "RPBE": -7.9}}, "in r²SCAN": {"form": "The guest is on a site of N, 0.0 Å from its centre.", "guest's nearest atoms' distances, Å": {"Ti": [2.29, 2.29, 2.33, 2.33, 2.33, 2.33]}, "guest's Bader charge, e": -1.51, "guest's Bader volume, Å³": 20.3, "quanta of the guest's vibrations, meV": [31, 37, 37], "relaxation volume, Å³": 18.7, "strain energy of the fixed cell, eV": 0.2, "atoms around the guest (x y z from it, Å)": "Ti 1.62 1.62 0.00; Ti -1.62 -1.62 0.00; Ti 1.10 -1.10 -1.74; Ti -1.10 1.10 -1.74; Ti 1.10 -1.10 1.74; Ti -1.10 1.10 1.74; N 0.00 0.00 -3.09; N 0.00 0.00 3.09"}}, "at the Ti vacancy": {"lone vacancy's formation energy, eV": {"r²SCAN": 3.83, "r²SCAN+rVV10": 3.98, "PBEsol": 4.06, "RPBE": 3.44}, "solution energy, with the making of the vacancy, eV": {"from Br₂ gas": {"static": {"r²SCAN": 4.18, "r²SCAN+rVV10": 4.07, "PBEsol": 4.07, "RPBE": 4.34}, "with zero-point energies": {"r²SCAN": 4.21, "r²SCAN+rVV10": 4.09, "PBEsol": 4.09, "RPBE": 4.37}}, "from HBr, leaving H₂": {"static": {"r²SCAN": 4.72, "r²SCAN+rVV10": 4.6, "PBEsol": 4.6, "RPBE": 4.82}, "with zero-point energies": {"r²SCAN": 4.73, "r²SCAN+rVV10": 4.61, "PBEsol": 4.6, "RPBE": 4.83}}}, "binding energy, eV": {"static": {"r²SCAN": 3.53, "r²SCAN+rVV10": 3.57, "PBEsol": 3.51, "RPBE": 3.38}, "with zero-point energies": {"r²SCAN": 3.53, "r²SCAN+rVV10": 3.58, "PBEsol": 3.52, "RPBE": 3.38}}, "agreement": "r²SCAN, r²SCAN+rVV10, PBEsol and RPBE put the static binding energy from 3.38 to 3.57 eV, a spread of 5% of r²SCAN's value.", "log₁₀ of the vacancies per host atom that would trap half of the guests": {"100 °C": {"r²SCAN": -47.9, "r²SCAN+rVV10": -48.8, "PBEsol": -47.6, "RPBE": -45.8}, "400 °C": {"r²SCAN": -26.6, "r²SCAN+rVV10": -27.1, "PBEsol": -26.5, "RPBE": -25.5}, "800 °C": {"r²SCAN": -16.7, "r²SCAN+rVV10": -17.1, "PBEsol": -16.7, "RPBE": -16.0}}, "in r²SCAN": {"form": "The guest lies 1.19 Å from the nearest site, which is one of Ti. Site with no atom of its own within 0.7 Å: Ti (1.2 Å from the guest).", "guest's nearest atoms' distances, Å": {"N": [2.49, 2.7, 2.7, 2.92], "Ti": [2.51, 2.52, 2.52, 2.52, 2.52]}, "guest's Bader charge, e": -0.82, "guest's Bader volume, Å³": 20.0, "quanta of the guest's vibrations, meV": [19, 24, 32], "relaxation volume, Å³": 9.1, "strain energy of the fixed cell, eV": 0.05, "atoms around the guest (x y z from it, Å)": "N -0.59 -2.41 0.00; Ti -2.04 1.45 0.00; Ti -1.59 -1.24 -1.51; Ti -1.59 -1.24 1.51; Ti 0.62 1.90 1.54; Ti 0.62 1.90 -1.54; N 2.13 0.42 -1.61; N 2.13 0.42 1.61; N -0.47 2.88 0.00; Ti 1.02 -0.63 -3.04; Ti 1.02 -0.63 3.04; Ti 3.01 1.32 0.00; N -2.94 0.35 1.51; N -2.94 0.35 -1.51"}}}, "run_times": ["a perfect crystal, relaxed in r²SCAN in VASP, 3 runs (2 to 6 atoms): 251 to 733 s each on 32 vCPUs (AMD EPYC).", "a perfect crystal, relaxed in PBEsol in VASP, 2 runs (2 to 6 atoms): 151 to 274 s each on 32 vCPUs (AMD EPYC).", "a perfect crystal, relaxed in RPBE in VASP, 2 runs (2 to 6 atoms): 138 to 356 s each on 32 vCPUs (AMD EPYC).", "a perfect crystal, relaxed in r²SCAN+rVV10 in VASP, 2 runs (2 to 6 atoms): 262 to 599 s each on 32 vCPUs (AMD EPYC).", "a reference gas, relaxed in r²SCAN in VASP, with its vibrations, 4 runs (2 atoms): 171 to 351 s each on 16 vCPUs (AMD EPYC).", "a reference gas, relaxed in PBEsol in VASP, with its vibrations, 4 runs (2 atoms): 78 to 195 s each on 16 vCPUs (AMD EPYC).", "a reference gas, relaxed in RPBE in VASP, with its vibrations, 4 runs (2 atoms): 80 to 185 s each on 16 vCPUs (AMD EPYC).", "a reference gas, relaxed in r²SCAN+rVV10 in VASP, with its vibrations, 4 runs (2 atoms): 389 to 1,448 s each on 16 vCPUs (AMD EPYC).", "single points in r²SCAN and r²SCAN+rVV10 in VASP, with Bader charges by critic2, and r²SCAN's levels on the fine mesh, 10 runs (95 to 97 atoms): 2,982 to 11,088 s each on 32 vCPUs (AMD EPYC, Intel Xeon).", "a PBEsol single point in VASP, on the coarse mesh, 10 runs (95 to 97 atoms): 447 to 883 s each on 16 vCPUs (AMD EPYC, Intel Xeon).", "a RPBE single point in VASP, on the coarse mesh, 10 runs (95 to 97 atoms): 639 to 1,399 s each on 16 vCPUs (AMD EPYC, Intel Xeon).", "a search for forms and paths with the learned potential PET-MAD-S 1.6, which only proposes structures (97 atoms): 1,013 s on 8 vCPUs (AMD EPYC).", "a search for forms and paths with the learned potential PET-OMat-S 1.0, which only proposes structures (97 atoms): 474 s on 8 vCPUs (Intel Xeon).", "the choice of the next runs, with any further paths from the learned potential PET-MAD-S 1.6, 7 runs: 2 to 5 s each on 4 vCPUs (AMD EPYC, Intel Xeon).", "a r²SCAN single point in VASP, to screen a proposed structure, 54 runs (95 to 97 atoms): 454 to 1,159 s each on 16 vCPUs (AMD EPYC, Intel Xeon).", "a r²SCAN relaxation in VASP, with the guest's force constants, 7 runs (96 to 97 atoms): 1,353 to 3,379 s each on 32 vCPUs (AMD EPYC, Intel Xeon).", "a r²SCAN search for a saddle in VASP, with the guest's force constants and a descent to its ends, 4 runs (97 atoms): 1,033 to 9,590 s each on 32 vCPUs (AMD EPYC, Intel Xeon).", "PBEsol single points in VASP, with and without spin, 4 runs (96 to 97 atoms): 1,220 to 1,743 s each on 16 vCPUs (AMD EPYC, Intel Xeon).", "a search for single sites' forms with the learned potential PET-MAD-S 1.6, which only proposes structures, 2 runs (95 atoms): 283 to 437 s each on 4 vCPUs (AMD EPYC, Intel Xeon).", "a search for single sites' forms with the learned potential PET-OMat-S 1.0, which only proposes structures, 2 runs (95 atoms): 299 to 453 s each on 4 vCPUs (AMD EPYC).", "a r²SCAN relaxation in VASP, 2 runs (95 atoms): 684 to 1,169 s each on 32 vCPUs (AMD EPYC, Intel Xeon).", "a search for the guest's forms at a vacancy with the learned potential PET-MAD-S 1.6, which only proposes structures, 4 runs (96 atoms): 147 to 351 s each on 8 vCPUs (AMD EPYC, Intel Xeon).", "a search for the guest's forms at a vacancy with the learned potential PET-OMat-S 1.0, which only proposes structures, 2 runs (96 atoms): 134 to 139 s each on 8 vCPUs (Intel Xeon)."]}